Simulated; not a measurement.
{"formula": "Sr3ZnO4", "space_group": "Cmmm", "property": "surface energy and band edges", "of": {"face": "(0 1 0)", "terminations": ["SrZnO2, with O at 2.42 Å beneath it as cut", "O, with 2 Sr at 0.20 Å beneath it as cut"]}, "method": {"name": "r²SCAN on a slab, with HSE06 for the band edges that are marked so", "program": "dft", "known_error": "We haven't tested such a face's values against measurement."}, "notes": ["The cut breaks 12.7 Sr–O (2.43 to 2.64 Å) bonds per nm², for the two new faces together.", "The slab's two sides differ, so its energy and stress are their means, and any pair of numbers is in the order of the terminations.", "The slab is bare and stoichiometric. A learned potential (PET-OMat) chose its cut and starting positions, from which r²SCAN relaxed it, with its middle held. A reconstruction may have been missed.", "The remaining notes are on the crystal's structure and ground state.", "The gap in r²SCAN is typically 20 to 30% too narrow, by our tests."], "caution": "Some of these results are doubtful; see the notes after them.", "structure": {"cell": {"a": 6.946, "b": 10.49, "c": 3.414}, "sites": [["Sr", "2a", 0, 0, 0], ["Sr", "4f", 0.25, 0.25, 0.5], ["Zn", "2b", 0.5, 0, 0], ["O", "4h", 0.2903, 0, 0.5], ["O", "4i", 0, 0.2312, 0]], "relaxed_in": "r²SCAN", "starting_structure": "a guess, made by putting other elements into a known structure and scaling its cell", "slab": {"atoms": 32, "thickness_A": 21.0, "surface_cell": {"a": 3.41, "b": 6.95, "gamma": 90.0}}}, "values": {"mean_surface_energy_J_per_m2": null, "ionisation_energy_eV": null, "electron_affinity_eV": null, "mean_tensile_surface_stress_averaged_over_directions_N_per_m": 0.9, "outer_atoms_move_out_from_slab_middle_A": [{"Sr": 0.08, "Zn": -0.33, "O": -0.16}, {"O": -0.36}]}, "ground_state": {"method": "r²SCAN", "program": "dft", "energy_above_hull_meV_per_atom": 192, "magnetic_order": "none"}, "notes_on_the_results": {"notes": ["Relaxed in a learned potential, the crystal would itself distort in this face's cell. That may have lowered the surface energy by up to 0.36 J/m², so it isn't given as a value. The slab's free planes may have distorted too, so its other values are less sure.", "Once relaxed, the slab seems to have an electric field inside, which tilts its levels from one face to the other. So its levels are unreliable, and aren't given as values.", "Relaxing forms new Zn–O bonds of 2.10 Å.", "The surface stress isn't converged with thickness: a thinner slab gives 0.6 N/m."]}, "run_times": {"this_property": ["The learned potential PET-OMat, first guess at the structure, which DFT may not use (8 atoms): 13 s on 4 vCPUs (AMD EPYC).", "The learned potential PET-OMat, screening and relaxations of candidate slabs, 3 runs (at most 128 atoms): from 3.1 min (1 face) to 7.2 min (13 faces) on 16 vCPUs (AMD EPYC), summing to 14 min.", "r²SCAN relaxation in a fixed cell, 6 runs (cell with vacuum): from 16 s (24 atoms, 15 k-points, 6 steps) to 55 s (64 atoms, 9 k-points, 11 steps) on 16 vCPUs (AMD EPYC), summing to 3.1 min.", "r²SCAN single point, 5 runs (cell with vacuum): from 13 s (40 atoms, 9 k-points) to 49 s (64 atoms, 12 k-points) on 16 vCPUs (AMD EPYC), summing to 2.5 min.", "r²SCAN single point, 9 runs: from 8 s (8 atoms, 90 k-points) to 42 s (32 atoms, 18 k-points, cell with vacuum) on 4 vCPUs (AMD EPYC), summing to 3.5 min.", "r²SCAN single point with band energies, 3 runs (cell with vacuum): from 26 s (32 atoms, 18 k-points, bands at 28 k-points) to 84 s (64 atoms, 12 k-points, bands at 17 k-points) on 16 vCPUs (AMD EPYC), summing to 2.4 min.", "r²SCAN single point with band energies, 2 runs (8 atoms, bands at 1 k-point): 7 s (105 k-points) and 7 s (54 k-points) on 4 vCPUs (AMD EPYC).", "HSE06 single point with band energies (8 atoms, 105 k-points, bands at 3 k-points): 13 s on 16 vCPUs (AMD EPYC).", "HSE06 single point, 3 runs (cell with vacuum): from 36 s (24 atoms, 8 k-points) to 43 s (40 atoms, 4 k-points) on 16 vCPUs (AMD EPYC), summing to 2.0 min.", "Together these used 6.7 vCPU-hours.", "These runs were for 3 cuts of its faces together."]}}